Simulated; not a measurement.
{"property": "local vibrational modes of a defect", "host": "silicon", "formula": "Si", "defect": "Au on a site of Si paired with B on a site of Si", "symbol": "Au_Si–B_Si", "charge": "+1", "space_group_of_the_host": "Fd-3m", "series": ["Local modes of B on a site of Si paired with another defect, in silicon", "Local modes of Au_Si–B_Si in silicon, by charge", "Local modes of Au_Si–B_Si(+1) across hosts"], "method": "Every value is calculated by DFT, and not measured, in the plane-wave PAW program VASP 6.6.1, and is in the meta-GGA r²SCAN unless it's under another method's name. The cell has 216 sites, on the lattice of r²SCAN in our DFT code, with one mean-value k-point, a cutoff of 500 eV and the PAW files Au_sv_GW, B_GW and Si. Its charge has a uniform background, and its forces no correction for that. Each run began with a rough one in PBEsol, from neutral atoms, whose mismatch in charge can set off a BRMIX warning there. The form and spin that it starts from were the lowest at this charge in HSE06, in a search of many sites, shapes and spins in our DFT code, on an earlier build, in which this charge is stable for some Fermi levels. That leaves out states whose carrier spreads into the host's bands. Such a search misses a lower form in about 4% of cases. r²SCAN relaxed that start, and moved the light atom (B#1) by ±0.02 Å along three axes. The other force constants began as the perfect supercell's in r²SCAN, with guessed springs for new bonds. Those that a local mode needs were then calculated, by further moves along it, until at least 95% of it lay along calculated moves. That analysis is by our own code. To compare methods, r²SCAN, the screened hybrid HSE06 and the GGAs PBEsol and RPBE were each set to relax the defect in a cell of 64 sites with one k-point, and to move it there along the highest of those modes, up to three (only the highest of a degenerate set), allowing for a small change in their shape. All keep that one lattice. Each method's own would change its values. There is no dispersion term, spin–orbit coupling, temperature or zero-point expansion of the lattice.", "lab_check": "For modes of heavier atoms, r²SCAN passed a check against 45 measured lines in semiconductors, with none in an oxide. It found no mode for one. Its harmonic values of the rest were 2.0% off on average and 9% at worst, and its changes between defects in one host were 8% off, with the right sign in 269 of the 270 that were over 3%. HSE06 was about 2% off, and PBEsol and RPBE 3 to 4% too low. Over both H and heavier atoms, 45 isotope shifts were 4.6% off. Most of the measured lines were read in abstracts, reviews and tables, and no mode in a gap of the host's bands was among them.", "known_error": "In four defects in silicon, a 2×2×2 k-mesh changed the local modes in this cell by at most 1.3%. But it changed the two of H beside Pt by 6% and 25%, and H beside Ag didn't converge on it, so a defect with a deep level and a soft bond can be much further off. Harder PAW files at 950 eV changed 115 defects' modes by 0.5% on average and 7% at most. Moving every atom changed three defects' by at most 0.2%. A mode near a band's edge can count as local in one cell and not in another, and one can be missed if it's weakly localised, above all in a gap, or if it lies mostly on a displaced neighbour. Under 1,000 cm⁻¹ HSE06's values, which come from its forces, are now and then rough. ", "definitions": "A local mode here lies outside the perfect crystal's phonon bands (over 1% above their top, or in a gap and 2.5% clear of them), and has at least 30% of its kinetic energy on the light atoms and their neighbours. The defect's other atoms may have modes of their own, which are given apart, and only where they were calculated and lie over 2% above the bands. The point group is that of the atoms within about 3 Å of the defect, to 0.05 Å. Modes that it makes degenerate are given as one, at their mean, since the cell's shape and its k-points can split them, and can lower the point group too. Wavenumbers are harmonic unless they're called anharmonic, and are for each element's commonest isotope. Whether a mode shows in infrared absorption or Raman scattering isn't calculated. A light atom's force constants and own wavenumbers are with every other atom held, along its three principal axes, and aren't lines of a spectrum. Its quartiles are those of the wavenumbers among which its kinetic energy along that axis is shared once all atoms move. Inside the host's bands these are rough, since they rest mostly on the perfect crystal's force constants, and are no sharp lines. A small v is a vacancy.", "structure_in_r²SCAN": {"shape": "One Au lies 0.36 Å from a 4-fold site of Si, with 1 B at 2.24 Å and 3 Si at 2.49 Å. One B lies on a 4-fold site of Si, with 3 Si at 2.06 Å and 1 Au at 2.24 Å. Those two atoms are 2.24 Å apart.", "point_group": "C3v", "atoms_Å": {"B#1": "0.000 0.000 0.000", "Si#2": "1.104 1.104 1.347", "Si#3": "1.102 -1.350 -1.104", "Si#4": "-1.350 1.102 -1.104", "Au#5": "-1.296 -1.296 1.291"}, "largest_force_left_eV/Å": 0.01}, "electrons_in_r²SCAN": {"net_spin_μB": 1, "moments_in_the_atoms'_spheres_μB": {"B#1": 0.16, "Au#5": 0.09}, "least_gap_within_one_spin_at_the_k_point_eV": 0.45, "energies_of_other_net_spins_above_it_unrelaxed_with_64_sites_and_one_k_point_eV": {"3 μB": 0.81}}, "top_of_the_host's_phonon_bands_in_r²SCAN": "519 cm⁻¹, from the force constants of a perfect cell of 216 sites.", "local_modes": [{"r²SCAN_wavenumber_cm⁻¹": 597, "degeneracy": 2, "split_in_this_cell_into_cm⁻¹": [597, 597], "lies": "15% above the host's phonon bands", "shares_of_its_kinetic_energy": {"B#1": 0.75, "Si#2": 0.08, "Si#3": 0.08, "Si#4": 0.08}, "isotopes_in_r²SCAN": [{"change": "¹⁰B in place of ¹¹B at B#1", "wavenumber_cm⁻¹": 619, "shift_cm⁻¹": 22.0}], "by_method_with_64_sites_and_one_k_point_cm⁻¹": {"r²SCAN": 628, "HSE06": 642, "PBEsol": 626, "RPBE": 637}, "methods'_range_as_%_of_their_mean": 2.5}], "light_atoms_in_r²SCAN": [{"atom": "B#1", "neighbours_Å": {"Si#2": 2.062, "Si#4": 2.063, "Si#3": 2.063, "Au#5": 2.242}, "principal_axes": [{"axis": "0.13 -0.77 -0.63", "force_constant_eV/Å²": 11.6, "own_wavenumber_cm⁻¹": 535, "quartiles_cm⁻¹": [600, 600, 600]}, {"axis": "0.81 -0.28 0.52", "force_constant_eV/Å²": 11.6, "own_wavenumber_cm⁻¹": 534, "quartiles_cm⁻¹": [510, 600, 600]}, {"axis": "-0.58 -0.58 0.58", "force_constant_eV/Å²": 7.68, "own_wavenumber_cm⁻¹": 435, "quartiles_cm⁻¹": [420, 450, 460]}]}], "bonds_by_method_with_64_sites_and_one_k_point_Å": {"mean from B#1 to Si#2, Si#4 and Si#3": {"r²SCAN": 2.06, "HSE06": 2.057, "PBEsol": 2.051, "RPBE": 2.054}}, "host_crystal": {"primitive_cell_Å": ["0.0000 2.7221 -2.7221", "-2.7221 -2.7221 0.0000", "0.0000 2.7221 2.7221"], "supercell_matrices": {"216 sites": [[-3, -6, -3], [-3, 0, 3], [-3, 0, -3]], "64 sites": [[-2, -4, -2], [-2, 0, 2], [-2, 0, -2]]}}, "run_times": ["r²SCAN relaxation, force constants and local modes, in VASP, in the main cell (216 atoms): 7,209 s on 32 vCPUs (AMD EPYC).", "r²SCAN relaxation and displacements, in VASP, in the small cell (64 atoms): 430 s on 16 vCPUs (AMD EPYC).", "HSE06 relaxation and displacements, in VASP, in the small cell (64 atoms): 685 s on 32 vCPUs (Intel Xeon).", "PBEsol relaxation and displacements, in VASP, in the small cell (64 atoms): 309 s on 16 vCPUs (AMD EPYC).", "RPBE relaxation and displacements, in VASP, in the small cell (64 atoms): 216 s on 16 vCPUs (AMD EPYC).", "r²SCAN single point at another spin, in VASP, in the small cell (64 atoms): 141 s on 16 vCPUs (AMD EPYC)."]}